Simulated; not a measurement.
{"property": "how strain changes a point defect's energies", "host": "wurtzite AlN", "formula": "AlN", "defect": "As on a site of N", "symbol": "As_N", "method": "Plane-wave PAW DFT, in a supercell of 300 sites with one k-point at Γ, Gaussian smearing of 0.01 eV and no symmetry, at 0 K and without vibrations, dispersion or spin–orbit coupling. Each charge starts from its own lowest site, structure and spin, which a search of many sites, rebonded shapes and random moves had found in r²SCAN and HSE06, without strain and with an older build. HSE06 relaxed the atoms to 0.005 eV/Å without strain, and to 0.01 at each strain of the series. DD-r²SCAN and r²SCAN each moved the atoms again, without strain. Each method has its own lattice and elastic constants, and its cutoff's middle is 510 eV in HSE06, 570 eV in DD-r²SCAN and 570 eV in r²SCAN. DD-r²SCAN is a dielectric-dependent global hybrid on r²SCAN, whose 23.6% of exact exchange is the inverse of r²SCAN's optical permittivity. G₀W₀ gives only the slope of the host's gap, on r²SCAN's orbitals and lattice and among 6×6×2 k-points, and warned that its gap or screening isn't converged. Each relaxed cell was searched for lower electronic states, with an open shell's net spin held. A strained one starts from the unstrained structure and magnetic order, so another form may come lower under strain. Dipoles come from the stress less the perfect supercell's, averaged over the defect's own symmetry. Charged formation energies have Kumagai and Oba's correction, with r²SCAN's static permittivity and its slope in the strain. Their dipoles take the band edge's own slope, in place of the program's estimated offset.", "known_error": "Against measurements, and as a share of their mean size, HSE06 missed the volumes of 12 dopants in Si, Ge, GaAs and diamond by 20% on average, the pressure shifts of 16 levels in Si, Ge, GaAs and InP by 19%, and the traceless dipoles of 6 defects in Si and diamond by 26%, with every clear sign right. Most of those levels' shifts are largely the band's own. No other host was checked, and so no oxide or nitride.", "definitions": "Strain and stress are positive in tension. The conventional cell's a lies along x and its b in the plane of x and y, and tensors are listed as xx, yy, zz, yz, xz and xy. The elastic dipole is minus the formation energy's slope in the strain, with the atoms' chemical potentials fixed. The relaxation volume is that energy's slope in the pressure, where 1 Å³ is 6.24 meV/GPa. It's the crystal's change of volume at a fixed number of sites. An atom's listed neighbours are only its nearest, and may leave out bonds that are over about a tenth longer. A charged defect's values depend on where its electrons go, and have the Fermi level tied to the valence band's top unless they name the conduction band. Where a strain splits either edge, dipoles and slopes take its mean, while the series takes the highest valence state and the lowest conduction one. Under biaxial strain the crystal is a film on the named plane with a free face, and under uniaxial stress a bar along the named direction with free sides, both by linear elasticity. Slopes are for the printed orientation under each equivalent plane or direction. The series takes at each sign the one that lowers the energy most, as if the defect could turn. Each charge is oriented and turned by itself, so the difference of two charges' printed slopes needn't be a level's. The values hold only for the printed form and its copies under the host's symmetry. Any form on an unlike site or along an unlike bond (basal instead of along c, or the reverse) wasn't strained, though it can lie close in energy and have slopes of the other sign.", "notes": ["At the charge +2: Another spin lay close in the search, so the spin is uncertain.", "By the search it can also take the charge +3, at which it wasn't strained.", "At a biaxial strain of -2% in HSE06, the charge +2 may have changed its form, as its energy is 53 meV lower than the stresses account for."], "host_crystal": {"space_group": "P6_3mc", "a_b_c_Å": {"HSE06": [3.105, 3.105, 4.968], "DD-r²SCAN": [3.094, 3.094, 4.951], "r²SCAN": [3.107, 3.107, 4.979]}, "volume_per_atom_Å3": {"HSE06": 10.37, "DD-r²SCAN": 10.26, "r²SCAN": 10.41}, "bulk_modulus_GPa": {"HSE06": 212, "DD-r²SCAN": 220, "r²SCAN": 210}, "elastic_constants_in_HSE06_GPa": {"C11": 406, "C12": 140, "C13": 110, "C33": 381, "C44": 123, "C66": 133}, "band_gap_eV": {"HSE06": 5.62, "DD-r²SCAN": 6.79, "r²SCAN": 4.91}, "gap_under_pressure_meV_per_GPa": {"HSE06": 43.7, "DD-r²SCAN": 43.8, "r²SCAN": 42.1, "G₀W₀": 47.5}, "dipole_to_add_per_unit_charge_for_the_conduction_band_in_HSE06_eV": [12.2, 12.2, 4.4, 0.0, 0.0, 0.0]}, "states": [{"charge": 2, "net_spin_μB": 2, "structure_in_HSE06": {"point_group_within_0.04_Å": "m", "in_words": "One As has 4 Al at 2.31 to 2.49 Å, and lies 0.19 Å from a site of N, which in the perfect crystal has 4 neighbours at a mean 1.89 Å. The host's other largest moves are Al by 0.78 Å, Al by 0.41 Å, Al by 0.41 Å and Al by 0.39 Å. The largest moments, in μB, are 0.87 on As.", "nearest_atoms_Å": ["As 0.00 0.00 0.00", "Al 0.01 -2.14 0.88", "Al -1.85 1.17 0.91", "Al 1.86 1.17 0.91", "Al 0.00 0.02 -2.49"]}, "Bader_charges_and_volumes_in_HSE06": "As -1.19 e and 24.6 Å³; the perfect host's Al +2.48 e and 3.7 Å³; the perfect host's N -2.48 e and 17.0 Å³", "elastic_dipole_eV": {"HSE06": [13.5, 20.9, 27.5, 0.7, 0.0, 0.0], "DD-r²SCAN": [13.9, 21.7, 28.2, 0.7, 0.0, 0.0], "r²SCAN": [14.0, 21.3, 27.9, 0.8, 0.0, 0.0]}, "relaxation_volume_Å3": {"HSE06": 15.9, "DD-r²SCAN": 15.8, "r²SCAN": 16.4}, "relaxation_volume_with_the_Fermi_level_at_the_conduction_band_Å3": {"HSE06": 29.9, "DD-r²SCAN": 29.8, "r²SCAN": 29.9}, "slopes_of_the_formation_energy": {"meV_per_%_of_biaxial_strain": {"(0 0 1)": {"HSE06": -185, "DD-r²SCAN": -197, "r²SCAN": -199}}, "meV_per_%_of_strain_under_uniaxial_stress": {"[1 0 0]": {"HSE06": -18, "DD-r²SCAN": -20, "r²SCAN": -24}, "[1 1 0], [0 1 0]": {"HSE06": -90, "DD-r²SCAN": -95, "r²SCAN": -94}}}}, {"charge": 1, "net_spin_μB": 1, "structure_in_HSE06": {"point_group_within_0.04_Å": "3m", "in_words": "One As has 3 Al at 2.27 Å and 1 Al at 2.47 Å, and lies on a site of N, which in the perfect crystal has 4 neighbours at a mean 1.89 Å. The host's other largest moves are Al by 0.65 Å, Al by 0.36 Å, Al by 0.36 Å and Al by 0.36 Å. The largest moments, in μB, are 0.44 on As.", "nearest_atoms_Å": ["As 0.00 0.00 0.00", "Al 0.00 -2.14 0.75", "Al 1.85 1.07 0.75", "Al -1.85 1.07 0.75", "Al 0.00 0.00 -2.47"]}, "Bader_charges_and_volumes_in_HSE06": "As -1.70 e and 25.7 Å³", "elastic_dipole_eV": {"HSE06": [22.3, 22.3, 20.8, 0.0, 0.0, 0.0], "DD-r²SCAN": [23.1, 23.1, 21.2, 0.0, 0.0, 0.0], "r²SCAN": [22.5, 22.5, 20.9, 0.0, 0.0, 0.0]}, "relaxation_volume_Å3": {"HSE06": 16.4, "DD-r²SCAN": 16.3, "r²SCAN": 16.7}, "relaxation_volume_with_the_Fermi_level_at_the_conduction_band_Å3": {"HSE06": 23.4, "DD-r²SCAN": 23.3, "r²SCAN": 23.5}, "slopes_of_the_formation_energy": {"meV_per_%_of_biaxial_strain": {"(0 0 1)": {"HSE06": -326, "DD-r²SCAN": -343, "r²SCAN": -334}}, "meV_per_%_of_strain_under_uniaxial_stress": {"[1 0 0], [1 1 0], [0 1 0]": {"HSE06": -116, "DD-r²SCAN": -122, "r²SCAN": -119}}}}, {"charge": 0, "net_spin_μB": 0, "structure_in_HSE06": {"point_group_within_0.1_Å": "3m", "in_words": "One As has 4 Al at 2.23 to 2.27 Å, and lies on a site of N, which in the perfect crystal has 4 neighbours at a mean 1.89 Å. The host's other largest moves are Al by 0.42 Å, Al by 0.33 Å, Al by 0.33 Å and Al by 0.33 Å.", "nearest_atoms_Å": ["As 0.00 0.00 0.00", "Al 0.00 -2.10 0.76", "Al 1.82 1.05 0.76", "Al -1.82 1.05 0.76", "Al 0.00 0.00 -2.27"]}, "Bader_charges_and_volumes_in_HSE06": "As -2.26 e and 26.7 Å³", "elastic_dipole_eV": {"HSE06": [23.9, 23.9, 22.5, 0.0, 0.0, 0.0], "DD-r²SCAN": [24.7, 24.7, 23.2, 0.0, 0.0, 0.0], "r²SCAN": [23.8, 23.8, 22.3, 0.0, 0.0, 0.0]}, "relaxation_volume_Å3": {"HSE06": 17.7, "DD-r²SCAN": 17.6, "r²SCAN": 17.8}, "slopes_of_the_formation_energy": {"meV_per_%_of_biaxial_strain": {"(0 0 1)": {"HSE06": -347, "DD-r²SCAN": -364, "r²SCAN": -354}}, "meV_per_%_of_strain_under_uniaxial_stress": {"[1 0 0], [1 1 0], [0 1 0]": {"HSE06": -123, "DD-r²SCAN": -130, "r²SCAN": -126}}}}], "levels": [{"transition": "(+2/+1)", "above_the_valence_band_eV": {"HSE06": 0.59, "DD-r²SCAN": 1.01, "r²SCAN": 0.14}, "growth_of_its_distance_from_the_valence_band_meV_per_GPa": {"HSE06": 3, "DD-r²SCAN": 3, "r²SCAN": 2}, "growth_of_its_distance_from_the_conduction_band_meV_per_GPa": {"HSE06": 41, "DD-r²SCAN": 41, "r²SCAN": 40}}, {"transition": "(+1/0)", "above_the_valence_band_eV": {"HSE06": 1.27, "DD-r²SCAN": 1.74, "r²SCAN": 0.78}, "growth_of_its_distance_from_the_valence_band_meV_per_GPa": {"HSE06": 8, "DD-r²SCAN": 8, "r²SCAN": 7}, "growth_of_its_distance_from_the_conduction_band_meV_per_GPa": {"HSE06": 36, "DD-r²SCAN": 36, "r²SCAN": 35}}], "agreement_of_the_methods": "Each of the defect's volumes and slopes has 3 methods. Of the 15 that aren't close to zero, they agree on every sign, and their range is a median 5% of the largest size. They agree on the order of the charges' volumes.", "series_in_HSE06": {"hydrostatic_pressure": {"volume_change_%": [-1.5, 0.0, 1.5], "pressure_GPa": [3.27, 0.0, -3.08], "band_gap_eV": [5.761, 5.623, 5.485], "charge_+2": {"change_in_formation_energy_meV": [319, 0, -311], "the_same_at_the_conduction_band_meV": [596, 0, -587], "mean_distance_from_As_to_its_4_nearest_Al_Å": [2.375, 2.387, 2.399]}, "charge_+1": {"change_in_formation_energy_meV": [329, 0, -322], "the_same_at_the_conduction_band_meV": [468, 0, -459], "mean_distance_from_As_to_its_4_nearest_Al_Å": [2.308, 2.318, 2.328]}, "charge_0": {"change_in_formation_energy_meV": [354, 0, -346], "mean_distance_from_As_to_its_4_nearest_Al_Å": [2.232, 2.241, 2.249]}, "(+2/+1)_above_the_valence_band_eV": [0.599, 0.588, 0.578], "(+1/0)_above_the_valence_band_eV": [1.291, 1.266, 1.241]}, "biaxial_strain_on_(0 0 1)": {"strain_%": [-2.0, -1.0, 0.0, 1.0, 2.0], "stress_GPa": [-10.51, -5.05, 0.0, 4.65, 8.92], "volume_change_per_unit_strain": 1.42, "band_gap_eV": [6.014, 5.84, 5.623, 5.405, 5.189], "rise_of_the_valence_top_beyond_its_mean_slope_meV": [28, -2, 0, -4, -15], "charge_+2": {"change_in_formation_energy_meV": [288, 178, 0, -192, -398], "the_same_at_the_conduction_band_meV": [1071, 612, 0, -627, -1265], "mean_distance_from_As_to_its_4_nearest_Al_Å": [2.358, 2.376, 2.387, 2.397, 2.407]}, "charge_+1": {"change_in_formation_energy_meV": [697, 328, 0, -324, -645], "the_same_at_the_conduction_band_meV": [1088, 545, 0, -542, -1079], "mean_distance_from_As_to_its_4_nearest_Al_Å": [2.295, 2.306, 2.318, 2.33, 2.341]}, "charge_0": {"change_in_formation_energy_meV": [699, 348, 0, -346, -688], "mean_distance_from_As_to_its_4_nearest_Al_Å": [2.221, 2.231, 2.241, 2.251, 2.263]}, "(+2/+1)_above_the_valence_band_eV": [0.997, 0.738, 0.588, 0.456, 0.341], "(+1/0)_above_the_valence_band_eV": [1.268, 1.287, 1.266, 1.245, 1.223]}, "uniaxial_stress_along_[1 0 0]_unless_another_is_named": {"strain_%": [-1.0, 0.0, 1.0], "stress_GPa": [-3.53, 0.0, 3.35], "volume_change_per_unit_strain": 0.51, "band_gap_eV": [5.698, 5.623, 5.544], "charge_+2": {"direction": ["[1 0 0]", null, "[1 1 0]"], "change_in_formation_energy_meV": [11, 0, -107], "the_same_at_the_conduction_band_meV": [162, 0, -264], "mean_distance_from_As_to_its_4_nearest_Al_Å": [2.383, 2.387, 2.392]}, "charge_+1": {"change_in_formation_energy_meV": [115, 0, -117], "the_same_at_the_conduction_band_meV": [190, 0, -195], "mean_distance_from_As_to_its_4_nearest_Al_Å": [2.314, 2.318, 2.322]}, "charge_0": {"change_in_formation_energy_meV": [122, 0, -125], "mean_distance_from_As_to_its_4_nearest_Al_Å": [2.237, 2.241, 2.245]}, "(+2/+1)_above_the_valence_band_eV": [0.692, 0.588, 0.578], "(+1/0)_above_the_valence_band_eV": [1.273, 1.266, 1.258]}}, "run_times": ["HSE06 relaxation and search for lower states of the perfect supercell, in the DFT code (300 atoms): 30 s on one H100.", "HSE06 relaxation and search for lower states, in the DFT code, 4 runs (300 atoms): 33 to 70 s each on one H200.", "HSE06 relaxations and searches for lower states under strain of the perfect supercell, in the DFT code, 4 runs (300 atoms): 50 to 97 s each on one H200.", "HSE06 relaxations and searches for lower states under strain, in the DFT code, 2 runs (300 atoms): 216 to 253 s each on one H200.", "HSE06 relaxations and searches for lower states under strain, in the DFT code (300 atoms): 204 s on one H100.", "DD-r²SCAN relaxation and search for lower states of the perfect supercell, in the DFT code (300 atoms): 43 s on one H200.", "DD-r²SCAN relaxation and search for lower states, in the DFT code (300 atoms): 55 s on one H100.", "DD-r²SCAN relaxation and search for lower states, in the DFT code, 2 runs (300 atoms): 48 to 49 s each on one H200.", "r²SCAN relaxation and search for lower states of the perfect supercell, in the DFT code (300 atoms): 66 s on 16 vCPUs (AMD EPYC).", "r²SCAN relaxation and search for lower states, in the DFT code, 3 runs (300 atoms): 127 to 219 s each on 16 vCPUs (AMD EPYC)."]}